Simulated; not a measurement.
{"subject": "Segregation of Mg to the Σ5 (310)[001] symmetric tilt boundary of Ir (fcc)", "series": ["Guests at the Σ5 (310)[001] symmetric tilt boundary of Ir (fcc), in which the guest changes", "Mg at the grain boundaries of Ir (fcc), in which the boundary changes", "Mg at the Σ5 (310)[001] symmetric tilt boundary of fcc metals, in which the host changes"], "method": "Plane-wave PAW r²SCAN, at a cutoff of 570 eV, with no spin–orbit coupling, zero-point energy or entropy. The periodic cell has 176 sites and one guest for every 0.94 nm² of the boundary, 9.8 Å from its images. Its size is fixed, and its second boundary, whose atoms are held, is 13.8 Å away. The learned potential PET-MAD proposed forms at the boundary from 21 starts. r²SCAN relaxed 6 of those forms, mostly the likeliest to be lowest. The perfect crystal, in a cell of 108 sites, was searched likewise. The starts had the guest both on sites and in holes, and an atom that it replaces goes to the perfect crystal. A guest beside a vacancy wasn't tried, and a large one may lie lower there. Relaxations ran to 0.015 eV/Å, looser than the program's default, on 4 k-points with a Gaussian smearing of 0.25 eV. Each energy is a single point on 23 k-points, at a smearing of 0.15 eV, with a search for lower electronic states, extrapolated to no smearing. In those the program solves a few k-points and interpolates to the rest, which isn't its default, and the search's trials take a coarser mesh. The other cells' meshes are about as dense. The other methods are such single points on r²SCAN's lowest structures, scaled to their own volume of Ir: PBEsol (330 eV, lengths × 0.9959) and RPBE (330 eV, lengths × 1.011). Neighbours are an element's atoms up to 1.25 times as far as its nearest. A segregation energy is a form's energy less that of the guest's lowest form in the perfect crystal, so a negative one means that the boundary binds it. Whether the guest would dissolve or precipitate isn't tested.", "known_errors": "In our tests on 14 cases in metals, twice the area moved the lowest segregation energy by 0.04 eV on average (6% of the mean size, and at most 0.20 eV), and the change in the work of separation by 0.05 eV on average (5% of the mean size, and at most 0.39 eV). Harder searches on other potentials found a form over 0.05 eV lower, in the bulk or at the boundary, in none of 40 random cases, and on the faces in 1 of 40.", "lab_check": "This sort missed its lab check, of segregation energies in metals. Differences between guests' enthalpies in one metal were off by 0.43 eV, or 139% of their measured size. The median of three of our higher-energy boundaries stood for a polycrystal. Ours is the lowest site's energy at 0 K, while a measurement is made hot, and averages over many sites.", "clean_boundary": {"method": "r²SCAN", "crystal": "fcc", "sigma": 5, "disorientation_deg": 36.87, "energy_J_m2": 1.66, "excess_volume_A": 0.41, "work_of_separation_J_m2": 5.01, "roomiest_hole_radius_A": 2.13, "roomiest_hole_radius_in_the_bulk_A": 1.92, "repeat_in_coincidence_cells": 1, "found_by": "A search of 1,660 trials on interatomic potentials, ranked by the learned PET-MAD, varied the grains' slide, the boundary's number of atoms and its repeat, at the crystal's composition. r²SCAN relaxed the lowest candidates, and this is the lowest of those that ended soundly, or the simplest that ties with it."}, "in_the_perfect_crystal": [{"form": "in place of Ir", "r²SCAN": {"site_without_the_guest": {"neighbours": "12 Ir at a mean 2.72 Å", "Voronoi_volume_A3": 14.2}, "guest_to_neighbours_A": {"Ir": [2.73, 2.73, 2.73, 2.73, 2.73, 2.73, 2.73, 2.73, 2.73, 2.73, 2.73, 2.73]}, "guest_Voronoi_volume_A3": 14.4, "largest_move_of_the_host_A": 0.02, "guest_Bader_charge_e": 1.64}}], "at_the_boundary": [{"form": "in place of Ir, 1.1 Å from the plane (the roomiest site)", "such_places_per_nm2": 8.56, "r²SCAN": {"site_without_the_guest": {"neighbours": "10 Ir at a mean 2.75 Å", "Voronoi_volume_A3": 16.6}, "guest_off_that_site_A": 0.36, "guest_to_neighbours_A": {"Ir": [2.75, 2.75, 2.75, 2.76, 2.88, 2.91, 2.92, 2.93, 2.93, 3.04, 3.1, 3.35, 3.35, 3.42]}, "guest_Voronoi_volume_A3": 17.6, "largest_move_of_the_host_A": 0.12, "guest_Bader_charge_e": 1.65, "segregation_energy_eV": -0.62}}, {"form": "in place of Ir, 3.5 Å from the plane (the tightest site)", "such_places_per_nm2": 8.56, "r²SCAN": {"site_without_the_guest": {"neighbours": "12 Ir at a mean 2.71 Å", "Voronoi_volume_A3": 14.1}, "guest_to_neighbours_A": {"Ir": [2.66, 2.66, 2.72, 2.72, 2.75, 2.75, 2.75, 2.76, 2.76, 2.77, 2.77, 2.8]}, "guest_Voronoi_volume_A3": 14.5, "largest_move_of_the_host_A": 0.1, "guest_Bader_charge_e": 1.65, "segregation_energy_eV": -0.04}}, {"form": "in place of Ir, 2.3 Å from the plane", "such_places_per_nm2": 8.56, "r²SCAN": {"site_without_the_guest": {"neighbours": "11 Ir at a mean 2.70 Å", "Voronoi_volume_A3": 14.8}, "guest_to_neighbours_A": {"Ir": [2.61, 2.61, 2.71, 2.71, 2.74, 2.74, 2.75, 2.77, 2.83, 2.83, 2.84]}, "guest_Voronoi_volume_A3": 15.3, "largest_move_of_the_host_A": 0.07, "guest_Bader_charge_e": 1.64, "segregation_energy_eV": 0.0}}, {"form": "in place of Ir, 2.9 Å from the plane", "such_places_per_nm2": 8.56, "r²SCAN": {"site_without_the_guest": {"neighbours": "12 Ir at a mean 2.71 Å", "Voronoi_volume_A3": 14.2}, "guest_to_neighbours_A": {"Ir": [2.7, 2.7, 2.71, 2.71, 2.73, 2.73, 2.73, 2.73, 2.73, 2.73, 2.75, 2.75]}, "guest_Voronoi_volume_A3": 14.3, "largest_move_of_the_host_A": 0.03, "guest_Bader_charge_e": 1.64, "segregation_energy_eV": 0.09}}, {"form": "in place of Ir, 1.8 Å from the plane", "such_places_per_nm2": 8.56, "r²SCAN": {"site_without_the_guest": {"neighbours": "10 Ir at a mean 2.67 Å", "Voronoi_volume_A3": 14.9}, "guest_to_neighbours_A": {"Ir": [2.5, 2.6, 2.67, 2.67, 2.7, 2.72, 2.74, 2.75, 2.79, 2.79]}, "guest_Voronoi_volume_A3": 15.3, "largest_move_of_the_host_A": 0.06, "guest_Bader_charge_e": 1.63, "segregation_energy_eV": 0.17}}, {"form": "in place of Ir, 0.6 Å from the plane", "such_places_per_nm2": 8.56, "r²SCAN": {"site_without_the_guest": {"neighbours": "9 Ir at a mean 2.68 Å", "Voronoi_volume_A3": 15.4}, "guest_to_neighbours_A": {"Ir": [2.5, 2.68, 2.68, 2.69, 2.73, 2.84, 2.84, 2.85, 2.85]}, "guest_Voronoi_volume_A3": 16.3, "largest_move_of_the_host_A": 0.09, "guest_Bader_charge_e": 1.62, "segregation_energy_eV": 0.29}}], "lowest_form": {"segregation_energy_eV": {"r²SCAN": -0.62, "PBEsol": -0.71, "RPBE": -0.67}, "agreement": "The methods agree on the sign. In r²SCAN, PBEsol and RPBE the boundary binds the guest. They span 0.09 eV, or 13% of the largest."}, "cohesion": {"method": "The cell is parted at the weakest cut that was found for the clean boundary (others may be as weak) by 13 Å of vacuum, with a dipole correction, and relaxed. The change in the work of separation is the guest's energy on the faces less that in its lowest form at the boundary (Rice and Wang's measure), so a positive one strengthens it and a negative one embrittles it. This is ideal brittle parting, with no plasticity, and it matters only as far as the guest gathers there. r²SCAN relaxed 4 of the potential's forms on the faces. Some places that would also draw an added Ir atom out of the perfect crystal aren't counted for an added guest.", "lab_check": "This sort passed its lab check, of the sign of a guest's effect on cohesion in metals. Most of those measurements are loose, and the size of the change is unchecked.", "with_the_guest_in_its_lowest_form_on_or_just_under_either_face": {"form": "in place of Ir, 0.3 Å beyond the outermost plane of a face", "r²SCAN": {"site_without_the_guest": {"neighbours": "6 Ir at a mean 2.62 Å"}, "guest_to_neighbours_A": {"Ir": [2.73, 2.74, 2.79, 2.82, 2.83, 2.84]}, "largest_move_of_the_host_A": 0.05, "guest_Bader_charge_e": 1.55, "change_in_work_function_eV": -0.39, "segregation_energy_eV": -1.56}, "change_in_work_of_separation_eV_per_guest": {"r²SCAN": -0.94, "PBEsol": -1.12, "RPBE": -0.73}, "at_this_coverage": {"r²SCAN": {"J_m2": -0.16, "percent_of_the_clean_work": -3.2}}, "agreement": "The methods agree on the sign. In r²SCAN, PBEsol and RPBE it lowers the work of separation of the boundary. They span 0.39 eV, or 35% of the largest."}, "with_the_guest_left_where_that_cut_finds_it": {"form": "in place of Ir, in the outermost plane of a face", "r²SCAN": {"site_without_the_guest": {"neighbours": "8 Ir at a mean 2.67 Å"}, "guest_off_that_site_A": 0.43, "guest_to_neighbours_A": {"Ir": [2.78, 2.78, 2.81, 2.81, 2.89, 2.91, 2.91, 2.97]}, "largest_move_of_the_host_A": 0.08, "guest_Bader_charge_e": 1.56, "change_in_work_function_eV": -0.22, "segregation_energy_eV": -0.72}, "change_in_work_of_separation_eV_per_guest": {"r²SCAN": -0.1, "PBEsol": -0.2, "RPBE": -0.02}, "at_this_coverage": {"r²SCAN": {"J_m2": -0.02, "percent_of_the_clean_work": -0.3}}, "agreement": "In r²SCAN and PBEsol it lowers the work of this parting, which isn't the easiest. In RPBE the value is within 0.05 eV of zero. They span 0.18 eV, or 90% of the largest."}}, "structure": {"about": "The lowest form at the boundary, relaxed in r²SCAN, in Å, from the guest outwards. The boundary is normal to z.", "cell": [[7.69, 6.079, 0.0], [-7.69, 6.079, 0.0], [0.0, 0.0, 27.56]], "atoms": "Mg 0.00 0.00 0.00; Ir -2.00 1.31 1.34; Ir 2.01 1.31 1.34; Ir -1.97 -1.92 0.15; Ir 1.97 -1.92 0.15; Ir 0.00 -2.39 -1.60; Ir 1.96 1.88 -1.06; Ir -1.96 1.88 -1.06; Ir 1.91 -0.57 -2.15; Ir -1.91 -0.57 -2.15; Ir 0.00 1.29 -2.75; Ir 0.00 0.78 3.00; Ir 1.92 -1.08 2.53; Ir -1.93 -1.07 2.53; Ir 0.00 -2.89 1.82; Ir 0.00 3.18 1.84; Ir 3.83 0.06 -0.34; Ir -3.83 0.07 -0.34; Ir 0.00 3.71 -1.56; Ir 0.00 -1.15 -3.99; Ir 0.00 -1.66 4.27; Ir -1.93 4.23 0.16; Ir 1.93 4.23 0.16; Ir 1.92 -4.22 -1.09; Ir -1.92 -4.22 -1.09; Ir 3.84 -2.35 -1.59; Ir -3.85 -2.35 -1.59; Ir 1.92 2.56 3.68; Ir -1.92 2.56 3.68; Ir -3.84 1.29 -2.80; Ir 3.84 1.29 -2.80; Ir -1.92 -2.97 -3.44; Ir 1.92 -2.97 -3.44; Ir -3.87 0.76 3.09; Ir 3.87 0.76 3.09; Ir -1.91 3.10 -3.45; Ir 1.91 3.10 -3.45; Ir 1.91 0.68 -4.60; Ir -1.91 0.68 -4.60; Ir 3.83 -2.88 1.88; Ir -3.84 -2.88 1.88; Ir -1.91 0.14 4.92; Ir 1.92 0.14 4.92; Ir -1.91 -3.51 3.67; Ir 1.91 -3.51 3.67; Ir 0.00 -4.81 -2.81; Ir -3.84 -1.15 -4.02; Ir 3.85 -1.15 -4.02; Ir 0.00 2.50 -5.25; Ir 0.00 1.95 5.51; Ir -3.84 -1.67 4.29; Ir 3.84 -1.67 4.29; Ir 0.00 -6.01 -0.34; Ir -5.77 1.25 1.33; Ir 5.77 1.25 1.33; Ir 0.00 -5.32 3.06; Ir 0.00 4.41 4.29; Ir 5.77 -0.57 -2.17; Ir -5.77 -0.57 -2.17; Ir 0.00 -3.58 -5.23; Ir 0.00 4.93 -4.01; Ir 5.77 -1.08 2.56; Ir -5.77 -1.09 2.56; Ir -1.92 -1.74 -5.86; Ir 1.92 -1.74 -5.86; Ir 0.00 0.06 -6.42; Ir 0.00 -0.48 6.72; Ir -1.92 -2.30 6.10; Ir 1.92 -2.30 6.10; Ir 0.00 -4.13 5.51; Ir -3.84 2.49 -5.23; Ir 3.84 2.49 -5.23; Ir -3.85 1.95 5.51; Ir 3.85 1.95 5.51; Ir 5.77 0.68 -4.62; Ir -5.77 0.68 -4.62; Ir -1.92 3.78 6.12; Ir 1.93 3.78 6.12; Ir -3.84 0.06 -6.43; Ir 3.84 0.06 -6.43; Ir -1.93 4.35 -5.85; Ir 1.93 4.35 -5.85; Ir -1.92 1.90 -7.06; Ir 1.92 1.90 -7.06; Ir -5.77 0.14 4.94; Ir 5.77 0.14 4.94; Ir -1.92 1.35 7.35; Ir 1.92 1.35 7.35; Ir -3.84 -0.48 6.73; Ir 3.84 -0.48 6.73; Ir 0.00 -2.36 -7.67; Ir -1.92 -4.18 -7.06; Ir 1.93 -4.18 -7.06; Ir 0.00 -2.93 7.92; Ir -1.92 -0.52 -8.28; Ir 1.92 -0.52 -8.28; Ir 0.00 3.72 -7.66; Ir 0.00 3.15 7.93; Ir 0.00 5.59 6.73; Ir 0.00 -6.02 -6.43; Ir -1.92 -1.09 8.55; Ir 1.92 -1.09 8.55; Ir -3.84 -2.36 -7.68; Ir 3.84 -2.36 -7.68; Ir 0.00 1.29 -8.85; Ir 0.00 0.72 9.17; Ir -3.84 -2.93 7.93; Ir 3.84 -2.93 7.93; Ir -5.77 1.35 7.36; Ir 5.77 1.35 7.36; Ir -3.84 1.29 -8.85; Ir 3.85 1.29 -8.85; Ir -3.84 0.72 9.17; Ir 3.85 0.72 9.17; Ir 0.00 -4.79 -8.84; Ir -5.76 -0.52 -8.27; Ir 5.77 -0.52 -8.27; Ir -1.92 -2.97 -9.49; Ir 1.92 -2.97 -9.49; Ir -1.92 3.11 -9.49; Ir 1.93 3.11 -9.49; Ir 0.00 -1.12 -10.12; Ir -1.92 2.55 9.77; Ir 1.93 2.55 9.77; Ir -5.76 -1.09 8.55; Ir 5.77 -1.09 8.55; Ir 0.00 -1.72 10.34; Ir -1.92 -3.53 9.77; Ir 1.92 -3.53 9.78; Ir 0.00 -5.36 9.17; Ir -3.84 -1.12 -10.12; Ir 3.85 -1.12 -10.12; Ir -1.92 0.68 -10.72; Ir 1.93 0.68 -10.72; Ir -1.92 0.09 10.99; Ir 1.92 0.09 10.99; Ir -3.84 -1.72 10.34; Ir 3.84 -1.72 10.34; Ir 0.00 4.36 10.34; Ir 0.00 4.96 -10.11; Ir 0.00 2.53 -11.22; Ir 0.00 -3.55 -11.22; Ir 0.00 1.94 11.61; Ir -3.84 2.53 -11.22; Ir 3.85 2.53 -11.22; Ir -5.77 0.68 -10.71; Ir 5.77 0.68 -10.71; Ir -1.92 -1.74 -11.94; Ir 1.93 -1.74 -11.94; Ir 0.00 -4.14 11.62; Ir -3.84 1.94 11.62; Ir 3.85 1.94 11.62; Ir -5.77 0.09 10.99; Ir 5.77 0.09 10.99; Ir 0.00 0.19 -12.44; Ir -1.92 -2.35 12.22; Ir 1.93 -2.35 12.21; Ir 0.00 -0.51 12.72; Ir -1.92 4.34 -11.94; Ir 1.93 4.34 -11.94; Ir -1.92 3.73 12.21; Ir 1.93 3.73 12.21; Ir -3.84 0.19 -12.44; Ir 3.85 0.19 -12.44; Ir -3.84 -0.51 12.72; Ir 3.85 -0.51 12.72; Ir -1.92 1.30 13.44; Ir 1.93 1.30 13.44; Ir 0.00 -5.89 -12.44; Ir 0.00 5.57 12.72; Ir 0.00 -2.85 -13.62; Ir 0.00 3.23 -13.62; Ir -3.84 -2.85 -13.62; Ir 3.85 -2.85 -13.62; Ir -5.76 1.30 13.44; Ir 5.77 1.30 13.44"}, "run_times": ["relaxations with the learned potential PET-MAD, which propose the guest's sites, 3 runs (108 to 176 atoms): 93 to 247 s each on 16 vCPUs (AMD EPYC, Intel Xeon).", "r²SCAN relaxation, 3 runs (108 to 109 atoms): 135 to 488 s each on 8 vCPUs (AMD EPYC).", "r²SCAN single point, with a search for lower electronic states, in the DFT code, 2 runs (108 atoms): 302 to 564 s each on 16 vCPUs (AMD EPYC).", "PBEsol stresses of the perfect crystal, for its lattice, in the DFT code (1 atoms): 5 s on 16 vCPUs (AMD EPYC).", "PBEsol single point, with a search for lower electronic states, in the DFT code, 2 runs (108 atoms): 139 to 236 s each on 8 vCPUs (AMD EPYC).", "RPBE stresses of the perfect crystal, for its lattice, in the DFT code (1 atoms): 5 s on 16 vCPUs (AMD EPYC).", "RPBE single point, with a search for lower electronic states, in the DFT code, 2 runs (108 atoms): 145 to 300 s each on 8 vCPUs (AMD EPYC).", "r²SCAN relaxation, 2 runs (176 atoms): 16 to 26 s each on one H100.", "r²SCAN relaxation, 7 runs (176 atoms): 263 to 759 s each on 16 vCPUs (AMD EPYC, Intel Xeon).", "r²SCAN single point, with a search for lower electronic states, in the DFT code, 2 runs (176 atoms): 64 to 105 s each on one H200.", "r²SCAN single point, with a search for lower electronic states, in the DFT code, 6 runs (176 atoms): 1,013 to 3,400 s each on 32 vCPUs (AMD EPYC, Intel Xeon).", "PBEsol single point, with a search for lower electronic states, in the DFT code, 2 runs (176 atoms): 856 to 861 s each on 16 vCPUs (AMD EPYC, Intel Xeon 6975P-C).", "PBEsol single point, with a search for lower electronic states, in the DFT code (176 atoms): 29 s on one H200.", "RPBE single point, with a search for lower electronic states, in the DFT code, 2 runs (176 atoms): 926 to 1,137 s each on 16 vCPUs (AMD EPYC, Intel Xeon).", "RPBE single point, with a search for lower electronic states, in the DFT code (176 atoms): 31 s on one H200.", "r²SCAN relaxation (176 atoms): 18 s on one H200.", "r²SCAN relaxation, 5 runs (176 to 177 atoms): 306 to 1,272 s each on 32 vCPUs (AMD EPYC, Intel Xeon).", "r²SCAN single point, with a search for lower electronic states, in the DFT code, 2 runs (176 atoms): 120 to 124 s each on one H100.", "PBEsol single point, with a search for lower electronic states, in the DFT code, 2 runs (176 atoms): 39 s each on one H100.", "RPBE single point, with a search for lower electronic states, in the DFT code, 2 runs (176 atoms): 41 s each on one H100."]}